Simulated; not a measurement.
{"formula": "ZrNiGe", "space_group": "F-43m", "property": "Raman spectrum", "method": {"name": "harmonic modes at Γ, from force constants, Born charges and Raman tensors by perturbation theory in r²SCAN, with Placzek's formula for a powder's areas at 532 nm and 300 K, off resonance", "program": "The DFT code, with our own scripts for the modes, their symmetries and their areas", "known_error": "In our tests on 40 insulators, half of 110 measured Raman lines were met within 1.4%, and nine in ten within 7%; the line of largest area was the one that is measured strongest in 8 of 10 crystals (whose spectra we took from memory), and no efficiency was set against a measured one."}, "notes": ["Strongest means of largest area. Widths aren't calculated, and a narrow line may stand taller.", "Only a few kinds of bond are examined in naming a mode's motion, so it may also stretch others.", "Stability away from Γ wasn't calculated.", "The remaining notes are on the crystal's structure and ground state.", "In an intermetallic compound, boride, carbide or silicide of a transition metal, the gap in r²SCAN can be too wide as well as too narrow."], "caution": "Some of these results are doubtful; see the notes after them.", "structure": {"cell": {"a": 5.856}, "sites": [["Zr", "4a", 0, 0, 0], ["Ni", "4c", 0.25, 0.25, 0.25], ["Ge", "4b", 0.5, 0.5, 0.5]], "relaxed_in": "r²SCAN", "starting_structure": "a guess, made by putting other elements into another crystal's structure, and relaxing or resizing it with learned potentials"}, "values": {"lines_allowed_by_symmetry": 2, "strongest_line_cm-1": 249, "strongest_line_percent_of_area": 89, "strongest_line_efficiency_1e-9_per_cm_per_sr": 3900, "total_efficiency_1e-9_per_cm_per_sr": 4400, "lines": [{"frequency_cm-1": 215, "symmetry": "T2", "area_percent_of_strongest": 13, "kinetic_energy_and_motion": "Ge 67%, Zr 17%, Ni 16%; stretches Ni–Ge"}, {"frequency_cm-1": 249, "symmetry": "T2", "area_percent_of_strongest": 100, "kinetic_energy_and_motion": "Ni 58%, Zr 42%"}], "optical_modes_by_where_symmetry_allows_them": {"Raman and infrared": "2T2"}, "mean_electronic_permittivity": 18.42}, "ground_state": {"method": "r²SCAN", "program": "dft", "energy_above_hull_meV_per_atom": 0, "magnetic_order": "none"}, "notes_on_the_results": {"notes": ["With a least direct gap of only 1.29 eV in r²SCAN, the Raman strengths are rough, and in our test a gap of 1.2 eV gave ZnO the wrong strongest line. They grow fast as a gap narrows, so any error in the gap shows in them, and a laser of 2.33 eV that is near the real gap, or above it, gives other strengths, by resonance.", "Polar modes are given at their transverse frequencies, with only the Raman area that is scattered within about 15 cm⁻¹ of those. Their longitudinal and oblique waves scatter at other frequencies, up to 279 cm⁻¹, and are left out of the lines, the total and the shares."]}, "run_times": {"this_property": ["r²SCAN DFPT Γ-point phonons, permittivity and Born charges with their ground state (3 atoms, 432 k-points, further k-points of its own for the field's response): 23 s on 4 vCPUs (Intel Xeon).", "r²SCAN DFPT Raman tensors and χ⁽²⁾ with their ground state (3 atoms, 6×6×6 k-mesh, 9×9×9 k-mesh for the density and further k-points of its own for the field's response): 53 s on 16 vCPUs (Intel Xeon).", "Together these used 16 vCPU-minutes."]}}